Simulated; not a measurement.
{"formula": "HfCrC", "space_group": "P-62m", "property": "Bader charges", "method": {"name": "r²SCAN, with Bader's analysis of the density", "program": "our DFT code", "known_error": "In our tests on over 100 crystals, our DFT code's and VASP's mean charges of an element differed by 0.01 e in the median, and by about 0.3 e at most, in perchlorates, where our DFT code's match a calculation with all the electrons."}, "notes": ["Sites are numbered by element in the order of the structure's list, and are given only where an element's atoms differ by 0.05 e or more.", "A Bader charge is not an oxidation state: in a salt it's usually smaller, and in an alloy it also counts how the atoms share the space.", "Our own script averages the atoms' charges, and gives any maximum of the density on a bond between two like atoms of a non-metal or metalloid to those atoms.", "Electrons between the atoms, as in an electride, count as an atom's unless the density has a maximum there.", "The values leave out spin–orbit coupling.", "The remaining notes are on the crystal's structure and ground state.", "r²SCAN can give a metal moments that are too large, or that the real one lacks, and can choose the wrong order."], "values": {"mean_charges_e": {"Hf": 1.56, "Cr": 0.3, "C": -1.85}, "charges_of_unlike_sites_e": {"C1": -1.66, "C2": -1.95}, "mean_basin_volumes_Å3": {"Hf": 12.1, "Cr": 11.1, "C": 12.0}}, "structure": {"cell": {"a": 6.16, "c": 3.207}, "sites": [["Hf", "3f", 0.409, 0, 0], ["Cr", "3g", 0.7619, 0, 0.5], ["C", "1a", 0, 0, 0], ["C", "2d", "1/3", "2/3", 0.5]], "relaxed_in": "r²SCAN", "starting_structure": "a guess, made by putting other elements into a known structure and scaling its cell"}, "ground_state": {"method": "r²SCAN", "program": "our DFT code", "energy_above_hull_meV_per_atom": 506, "magnetic_order": "ferromagnetic"}, "run_times": {"this_property": ["Our DFT code, r²SCAN single point with Bader charges (9 atoms, 960 k-points, spin-polarised): 1.7 min on 4 vCPUs (AMD EPYC)."]}}